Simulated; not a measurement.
{"formula": "Ca2Ag3InGe4", "space_group": "P-4m2", "property": "Bader charges", "method": {"name": "r²SCAN, with Bader's analysis of the density", "program": "our DFT code", "known_error": "In our tests on over 100 crystals, our DFT code's and VASP's mean charges of an element differed by 0.01 e in the median, and by about 0.3 e at most, in perchlorates, where our DFT code's match a calculation with all the electrons."}, "notes": ["Sites are numbered by element in the order of the structure's list, and are given only where an element's atoms differ by 0.05 e or more.", "A Bader charge is not an oxidation state: in a salt it's usually smaller, and in an alloy it also counts how the atoms share the space.", "Our own script averages the atoms' charges, and gives any maximum of the density on a bond between two like atoms of a non-metal or metalloid to those atoms.", "Electrons between the atoms, as in an electride, count as an atom's unless the density has a maximum there."], "structure": {"cell": {"a": 4.269, "c": 11.674}, "sites": [["Ca", "2g", 0, 0.5, 0.2559], ["Ag", "1a", 0, 0, 0], ["Ag", "2g", 0, 0.5, 0.6382], ["In", "1b", 0.5, 0.5, 0], ["Ge", "1c", 0.5, 0.5, 0.5], ["Ge", "1d", 0, 0, 0.5], ["Ge", "2g", 0, 0.5, 0.8533]], "relaxed_in": "r²SCAN", "starting_structure": "a guess, made by putting other elements into a known structure and scaling its cell"}, "values": {"mean_charges_e": {"Ca": 1.45, "Ag": -0.45, "In": 0.36, "Ge": -0.48}, "charges_of_unlike_sites_e": {"Ag1": -0.3, "Ag2": -0.52, "Ge1": -0.2, "Ge2": -0.21, "Ge3": -0.75}, "mean_basin_volumes_Å3": {"Ca": 15.0, "Ag": 22.4, "In": 21.3, "Ge": 23.5}}, "ground_state": {"method": "r²SCAN", "program": "our DFT code", "energy_above_hull_meV_per_atom": 87, "magnetic_order": "none"}, "run_times": {"this_property": ["Our DFT code, r²SCAN single point with Bader charges (10 atoms, 384 k-points): 30 s on 4 vCPUs (AMD EPYC)."]}}